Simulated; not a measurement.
{"property": "the energy of A steps against B steps, from triangular islands", "crystal": "fcc Ir", "terrace": "(111)", "island_atoms": 15, "series": ["Triangular islands of Ir on Ir(111), by the island's size", "Triangular islands of 15 atoms on their own metals' close-packed faces, by the metal"], "method": "Plane-wave PAW DFT in VASP 6.6.1, in r²SCAN+rVV10, PBEsol and RPBE, with the dataset Ir (made for PBE), a cutoff of 400 eV and 0.3 eV of first-order Methfessel–Paxton smearing, from which the energies are extrapolated to none. In rVV10, b is 11.95. PBEsol relaxed the atoms, keeping their symmetry, until no force passed 0.015 eV/Å, with rough real-space projectors and 3 k-points in the whole zone. Each method's energy is a single point on that structure, stretched to the method's own bulk lattice, on 9 k-points in PBEsol and as dense a mesh in the others. The runs have no spin. There is no spin–orbit, zero-point or thermal term. No reconstruction was tried, though some real faces and edges have one. Each island lies on a 6×6 slab of 4 layers, whose lower half is held (159 atoms in all). The single points have a dipole correction.", "definitions": "Two equilateral islands of 15 Ir atoms, one layer high and on the crystal's own sites, point opposite ways. One has only A steps, with square microfacets, and the other only B steps, with triangular ones. A positive difference favours B steps. It includes the corners' difference and the islands' interaction with their periodic images, so it only approaches that of long steps. The outline is taken as that of a triangle with the island's area, 16.4 atomic lengths, where an atomic length is the distance between the terrace's nearest neighbours.", "known_errors": "It hasn't been checked against measurements. The slab's thickness and the cell's width weren't varied, so their errors are unknown.", "A_island's_energy_minus_the_B_island's_meV": {"r²SCAN+rVV10": 1152, "PBEsol": 1030, "RPBE": 1098}, "that_for_each_atomic_length_of_outline_meV": {"r²SCAN+rVV10": 70.1, "PBEsol": 62.7, "RPBE": 66.8}, "agreement": "The methods agree on its sign, and their range is 11% of their mean.", "change_in_PBEsol's_difference_on_the_relaxation's_coarser_k_mesh_and_projectors": "+73 meV (7%)", "in_PBEsol": {"atomic_length_ang": 2.712, "A island": {"fall_by_relaxation_eV": 1.62, "mean_bond_within_the_island_ang": 2.631, "mean_height_above_the_clean_terrace_ang": 2.13, "work_function_eV": 5.23, "island's_atoms_ang": ["Ir 1.21 0.70 14.16", "Ir -0.10 -1.55 14.16", "Ir -1.45 -3.86 14.18", "Ir -2.77 -6.18 14.16", "Ir -4.07 -8.44 14.16", "Ir -1.40 0.69 14.16", "Ir -2.74 -1.58 14.22", "Ir -4.07 -3.88 14.22", "Ir -5.36 -6.18 14.16", "Ir -4.07 0.67 14.18", "Ir -5.40 -1.58 14.22", "Ir -6.69 -3.86 14.18", "Ir -6.74 0.69 14.16", "Ir -8.04 -1.55 14.16", "Ir -9.34 0.70 14.16"]}, "B island": {"fall_by_relaxation_eV": 2.13, "mean_bond_within_the_island_ang": 2.623, "mean_height_above_the_clean_terrace_ang": 2.14, "work_function_eV": 5.11, "island's_atoms_ang": ["Ir 1.54 0.89 14.15", "Ir 2.82 3.13 14.18", "Ir 4.16 5.43 14.19", "Ir 5.48 7.73 14.18", "Ir 6.78 9.96 14.15", "Ir 4.12 0.88 14.18", "Ir 5.46 3.15 14.22", "Ir 6.78 5.44 14.22", "Ir 8.08 7.73 14.18", "Ir 6.78 0.89 14.19", "Ir 8.10 3.15 14.22", "Ir 9.40 5.43 14.19", "Ir 9.44 0.88 14.18", "Ir 10.74 3.13 14.18", "Ir 12.02 0.89 14.15"]}}, "bulk_lattices_ang": {"r²SCAN+rVV10": {"a": 3.848}, "PBEsol": {"a": 3.835}, "RPBE": {"a": 3.888}}, "run_times": ["r²SCAN+rVV10 fit of a bulk lattice, in VASP (1 atoms): 113 s on 16 vCPUs (AMD EPYC).", "PBEsol fit of a bulk lattice, in VASP (1 atoms): 34 s on 16 vCPUs (AMD EPYC).", "RPBE fit of a bulk lattice, in VASP (1 atoms): 33 s on 16 vCPUs (AMD EPYC).", "PBEsol relaxation of a slab, in VASP (4 atoms): 18 s on 16 vCPUs (AMD EPYC).", "PBEsol relaxation of a slab, in VASP, 2 runs (159 atoms): 3,684 to 4,280 s each on 32 vCPUs (Intel Xeon).", "r²SCAN+rVV10 single point of a slab, in VASP, 2 runs (159 atoms): 6,848 to 12,769 s each on 32 vCPUs (AMD EPYC).", "PBEsol single point of a slab, in VASP, 2 runs (159 atoms): 4,049 to 4,962 s each on 32 vCPUs (AMD EPYC, Intel Xeon).", "RPBE single point of a slab, in VASP, 2 runs (159 atoms): 5,202 to 6,808 s each on 32 vCPUs (AMD EPYC)."]}